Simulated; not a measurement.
{"material": "R-3c Ga₂O₃(10-11) on C2/c CaGa₄O₇(20-1)", "family": "junctions of semiconductors and insulators", "design": {"substrate": "CaGa4O7", "film": "Ga2O3 R-3c", "fit": 1}, "method": "One abrupt interface between two stoichiometric slabs in vacuum, at 0 K, with the film strained to the substrate. Indices are on the axes of each space group's standard setting. Each crystal was relaxed beforehand in r²SCAN+rVV10 in VASP. The learned potential PET-MAD ranked its faces and endings, and with D3 chose the arrangement, and but for magnetic metals and some other magnets set the film's thinning and inner displacements and each slab's far face, which DFT holds as they are. r²SCAN+rVV10 in our DFT code (PAW, 480 eV, dipole correction) relaxed up to 6 Å on each side of the interface, and the same atoms of each slab alone, for up to three pairs of endings. The values are those of the pair with the highest work of separation less the cost of its two cuts, which is the potential's less what the bare slabs gain in DFT. Band edges are those of the unstrained bulk crystals in HSE06, plus any spin–orbit shift from r²SCAN in VASP, lined up by the atoms' potentials in each slab's middle, and followed to the interface along any field there.", "check_against_measurements": {"summary": "The valence offsets were compared with published measurements on 103 pairs, whatever face was measured, and the conduction offsets on 40, many of them derived from measured gaps. They were 0.91 and 0.93 eV off (root mean square). Half of the valence offsets were within 0.38 eV, but 19 missed by over 1 eV, and the worst by 3.9 eV. Sorted afterwards, those with a face that is said to be made neutral by a partly filled plane, or with a warning of a field, did no better than predicting no change, and those with a gap of over 6 eV were about 1.2 eV off. The work and the dipole are unchecked. About a fifth of the library was added after this comparison: most of its magnets, ordered alloys and semimetals, every crystal of over 24 atoms, and those with Pr, Nd or a noble gas.", "properties": {"valence offset": {"bar": "missed, with a mean error in a change of 0.92 eV, against a bar of 0.35 and 1.76 for predicting no change", "least_change_taken_as_resolved": "0.95 eV"}, "conduction offset": {"bar": "missed, with a mean error in a change of 0.70 eV, against a bar of 0.35 and 1.42 for predicting no change", "least_change_taken_as_resolved": "0.95 eV"}}}, "known_limit": "Our DFT code often warns that a k-mesh, which is shifted off Γ, lacks the crystal's symmetry. For 107 bulk crystals with that warning, the HSE06 gaps were within 0.1 eV of VASP's. Its effect on the slabs is untested.", "warnings": ["Nothing tests how far the two crystals would react in time, or whether this interface could be grown. Other faces, endings or oxygen contents can give very different values."], "caution": "Some of these results are doubtful; see the notes after them.", "substrate": {"formula": "CaGa4O7", "space_group": "C2/c", "lattice_lengths_A": [13.099, 9.117, 5.619], "face": "(20-1)", "cells_in_the_ending": 1, "outer_planes_before_relaxing": "Ga₂, O₂ at 0.6 Å, CaO₂ at 1.1 Å, O₂ at 1.6 Å (the cut goes through a plane of Ga₄, and leaves it partly filled, with Ga₂)", "on_the_relaxed_bare_face": "each element's outermost atom lies at a depth of 0.0 Å for O, 0.7 Å for Ga and 1.7 Å for Ca", "hse06_gap_eV": 4.48, "r2scan_rvv10_gap_without_spin_orbit_coupling_eV": 3.27, "spin_orbit_coupling_included": true, "bare_ionisation_energy_eV": 7.57, "bare_electron_affinity_eV": 3.09}, "film": {"formula": "Ga2O3", "space_group": "R-3c", "lattice_lengths_A": [4.985, 4.985, 13.421], "face": "(10-11)", "cells_in_the_ending": 1, "outer_planes_before_relaxing": "O, Ga at 0.4 Å, O at 0.8 Å, Ga at 1.2 Å", "on_the_relaxed_bare_face": "each element's outermost atom lies at a depth of 0.0 Å for O and 0.7 Å for Ga", "note": "The lattice lengths are the unstrained crystal's, and the bare levels the strained film's.", "hse06_gap_eV": 4.63, "r2scan_rvv10_gap_without_spin_orbit_coupling_eV": 3.53, "spin_orbit_coupling_included": true, "bare_ionisation_energy_eV": 9.12, "bare_electron_affinity_eV": 4.48}, "fit": "3 cells of Ga₂O₃(10-11) on 1 of CaGa₄O₇(20-1), with [1-321] along [112], in 68.0 Å² and 231 atoms; the film is strained by −0.3% and −3.0% in the plane and +1.3% along its normal", "values": {"valence_offset_eV": -0.91, "conduction_offset_eV": -0.76, "work_of_separation_J_per_m2": 1.79, "shortest_distance_across_A": 1.8, "interface_dipole_eV": 0.63, "alignment": "staggered (type II), with the lower conduction edge in Ga₂O₃ and the higher valence edge in CaGa₄O₇"}, "standard_errors": {}, "definitions": {"valence_offset_eV": "The film's valence edge less the substrate's.", "conduction_offset_eV": "The film's conduction edge less the substrate's.", "work_of_separation_J_per_m2": "The energy to part the interface into two relaxed slabs, with the film still strained.", "shortest_distance_across_A": "The shortest distance between an atom of the substrate and one of the film.", "interface_dipole_eV": "How far joining raises the film's levels against the substrate's, from where a common vacuum level puts them."}, "search": ["the learned potential PET-MAD, with D3's dispersion, relaxed 32 placings, and has a work of separation of 1.79 J/m² for this one", "CaGa₄O₇ ends, before relaxing and in one cell of its face, in Ga₂, O₂ at 0.6 Å, CaO₂ at 1.1 Å, O₂ at 1.6 Å (the cut goes through a plane of Ga₄, and leaves it partly filled, with Ga₂)", "Ga₂O₃ ends, before relaxing and in one cell of its face, in O, Ga at 0.4 Å, O at 0.8 Å, Ga at 1.2 Å"], "other_endings": [], "bonding": "shortest distance across 1.80 Å (Ga–O, the film's atom first); contacts within 1.17 times their covalent radii and 0.7 Å of both atoms' shortest: Ga–O 5.9 per nm² at 1.80–1.92 Å, O–Ga 5.9 per nm² at 1.87–1.99 Å, O–Ca 1.5 per nm² at 2.73 Å", "structure": {"cell_A": [[8.737, 0.0, 0.0], [3.98, 7.778, 0.0], [0.0, 0.0, 51.84]], "symbols": "Ga Ga O O O Ca O O O O Ga Ga Ga Ga O O O Ca O O O O Ga Ga Ga Ga O O O Ca O O O O Ga Ga Ga Ga O O O Ca O O O O Ga Ga Ga Ga O O O Ca O O O O Ga Ga Ga Ga O O O Ca O O O O Ga Ga Ga Ga O O O Ca O O O O Ga Ga Ga Ga O O O Ca O O O O Ga Ga O Ga O Ga O O Ga O Ga O O Ga O Ga O O Ga O Ga O O Ga O Ga O O Ga O Ga O O Ga O Ga O O Ga O Ga O O Ga O Ga O O Ga O Ga O O Ga O Ga O O Ga O Ga O O Ga O Ga O O Ga O Ga O O Ga O Ga O O Ga O Ga O O Ga O Ga O O Ga O Ga O O Ga O Ga O O Ga O Ga O O Ga O Ga O O Ga O Ga O O Ga O Ga O O Ga O Ga O O Ga O Ga O O Ga O Ga O O Ga O Ga O", "substrate_atoms": 96, "positions_from_the_learned_potential_A": [[7.33, 5.47, 7.76], [5.01, 7.26, 7.66], [6.1, 6.18, 6.73], [1.76, 1.06, 8.06], [3.52, 6.62, 8.32], [4.21, 1.07, 8.57], [8.73, 6.38, 8.42], [7.61, 4.02, 8.78], [4.65, 3.27, 9.08], [6.4, 1.18, 9.15], [6.32, 2.95, 9.65], [9.12, 5.04, 9.71], [11.44, 7.6, 9.6], [1.41, 1.77, 9.75], [10.17, 3.58, 9.95], [3.01, 1.19, 10.45], [8.84, 0.71, 10.6], [3.53, 4.3, 10.67], [10.7, 6.25, 10.65], [8.19, 5.68, 11.21], [6.59, 3.27, 11.45], [5.1, 5.8, 11.61], [6.69, 4.99, 12.05], [9.57, 6.57, 12.1], [4.61, 7.48, 12.08], [3.53, 1.27, 12.17], [5.1, 0.45, 12.57], [3.7, 3.01, 12.72], [2.01, 0.55, 13.0], [6.73, 1.92, 13.27], [11.94, 7.7, 13.27], [10.11, 5.5, 13.53], [7.18, 5.1, 13.81], [8.79, 2.7, 14.01], [8.82, 4.47, 14.42], [11.51, 6.37, 14.45], [1.27, 1.45, 14.46], [3.96, 3.34, 14.49], [3.99, 5.12, 14.91], [5.6, 2.72, 15.1], [2.67, 2.31, 15.39], [6.05, 5.89, 15.65], [0.84, 0.11, 15.65], [10.77, 7.27, 15.92], [9.07, 4.85, 16.2], [7.67, 7.37, 16.39], [9.26, 6.58, 16.81], [8.2, 0.34, 16.84], [3.13, 1.24, 16.85], [6.05, 2.78, 16.88], [7.64, 2.0, 17.3], [6.24, 4.52, 17.49], [4.54, 2.1, 17.77], [9.27, 3.47, 18.04], [1.75, 1.47, 18.04], [3.91, 7.05, 18.3], [9.72, 6.64, 18.59], [2.58, 4.25, 18.78], [11.35, 6.02, 19.2], [1.32, 0.14, 19.22], [3.8, 3.0, 19.24], [6.49, 4.89, 19.27], [6.52, 6.66, 19.68], [8.13, 4.27, 19.88], [5.2, 3.86, 20.16], [8.58, 7.44, 20.42], [3.37, 1.66, 20.42], [0.54, 1.03, 20.64], [11.6, 6.36, 20.98], [6.24, 1.16, 21.04], [7.78, 0.32, 21.54], [1.92, 1.89, 21.53], [5.73, 2.78, 21.58], [8.57, 4.34, 21.65], [10.16, 3.54, 22.01], [8.88, 6.03, 22.26], [7.07, 3.69, 22.54], [2.86, 5.01, 23.04], [4.55, 3.19, 22.94], [2.43, 0.86, 22.97], [8.23, 0.54, 23.3], [4.93, 5.87, 23.56], [5.1, 7.64, 23.84], [3.73, 1.85, 24.0], [5.99, 4.44, 23.9], [8.83, 6.48, 24.03], [4.94, 0.53, 24.04], [10.55, 6.26, 24.8], [7.44, 5.49, 24.79], [6.86, 0.82, 25.14], [6.09, 3.25, 25.39], [2.79, 3.16, 24.84], [1.45, 0.6, 25.5], [8.31, 2.32, 26.31], [1.46, 2.62, 25.91], [7.67, 4.24, 26.15], [5.12, 5.54, 45.11], [6.71, 5.87, 44.38], [4.24, 2.81, 44.27], [8.42, 3.54, 43.87], [6.98, 2.39, 43.6], [6.43, 4.79, 42.79], [5.38, 3.24, 42.69], [9.1, 3.95, 42.11], [6.5, 6.14, 41.52], [4.12, 3.88, 41.33], [6.54, 2.8, 40.86], [8.37, 3.12, 40.5], [5.82, 5.34, 39.98], [5.26, 3.43, 39.58], [8.39, 4.51, 39.21], [3.72, 4.49, 38.77], [6.85, 5.57, 38.39], [6.26, 3.66, 37.95], [8.23, 3.32, 37.5], [10.07, 3.62, 37.13], [7.98, 5.18, 36.69], [5.59, 2.88, 36.31], [7.56, 2.54, 35.87], [6.71, 5.82, 35.42], [5.6, 4.31, 35.04], [9.67, 4.29, 34.61], [8.56, 2.78, 34.23], [3.47, 3.46, 33.78], [5.44, 3.12, 33.34], [7.29, 3.42, 32.96], [5.19, 4.98, 32.53], [7.04, 5.28, 32.16], [4.77, 2.34, 31.7], [8.41, 3.04, 31.3], [2.82, 4.08, 30.85], [6.87, 4.07, 30.48], [5.81, 2.53, 30.11], [9.37, 3.27, 29.64], [6.98, 5.46, 29.19], [4.51, 3.19, 28.75], [6.87, 2.09, 28.46], [4.35, 5.02, 28.2], [6.42, 4.54, 27.59], [5.56, 2.68, 27.16], [9.51, 4.4, 26.42], [5.38, 0.35, 45.11], [6.97, 0.68, 44.38], [8.48, 5.4, 44.27], [3.92, 6.13, 43.87], [11.22, 4.98, 43.6], [10.67, 7.38, 42.79], [9.62, 5.83, 42.69], [4.6, 6.54, 42.11], [6.76, 0.95, 41.52], [8.36, 6.47, 41.33], [10.78, 5.4, 40.86], [3.87, 5.71, 40.5], [6.08, 0.15, 39.98], [9.5, 6.02, 39.58], [3.89, 7.1, 39.21], [7.96, 7.08, 38.77], [7.11, 0.39, 38.39], [10.49, 6.26, 37.95], [3.73, 5.92, 37.5], [5.58, 6.21, 37.13], [12.22, 7.77, 36.69], [9.83, 5.48, 36.31], [3.06, 5.14, 35.87], [6.97, 0.63, 35.42], [9.84, 6.9, 35.04], [5.17, 6.88, 34.61], [4.06, 5.37, 34.23], [7.71, 6.05, 33.78], [9.68, 5.71, 33.34], [11.52, 6.01, 32.96], [9.43, 7.57, 32.53], [7.3, 0.1, 32.16], [9.02, 4.95, 31.68], [3.89, 5.6, 31.3], [7.05, 6.71, 30.89], [11.12, 6.64, 30.44], [9.99, 5.17, 29.97], [5.0, 5.83, 29.71], [7.08, 0.22, 29.15], [8.72, 5.88, 28.79], [2.5, 4.76, 28.35], [8.54, 7.67, 27.98], [10.44, 7.35, 27.46], [10.8, 5.73, 26.62], [4.12, 6.09, 26.73], [9.62, 2.95, 45.11], [2.47, 3.27, 44.38], [8.74, 0.22, 44.27], [4.18, 0.95, 43.87], [6.72, 7.58, 43.6], [2.19, 2.19, 42.79], [1.14, 0.65, 42.69], [4.86, 1.36, 42.11], [2.26, 3.54, 41.52], [8.62, 1.29, 41.33], [2.3, 0.21, 40.86], [4.13, 0.52, 40.5], [1.58, 2.75, 39.98], [1.02, 0.84, 39.58], [4.15, 1.92, 39.21], [8.22, 1.9, 38.77], [2.61, 2.98, 38.39], [2.02, 1.07, 37.95], [3.99, 0.73, 37.5], [5.84, 1.03, 37.13], [3.74, 2.59, 36.69], [1.35, 0.29, 36.31], [7.3, 7.73, 35.87], [2.47, 3.23, 35.42], [1.36, 1.72, 35.04], [5.43, 1.69, 34.61], [4.32, 0.18, 34.23], [7.96, 0.87, 33.78], [1.2, 0.53, 33.34], [3.05, 0.83, 32.96], [9.69, 2.38, 32.53], [2.8, 2.69, 32.15], [4.51, 7.52, 31.7], [4.17, 0.42, 31.27], [7.35, 1.49, 30.89], [2.62, 1.48, 30.4], [5.52, 7.73, 30.09], [5.16, 0.66, 29.66], [2.63, 2.91, 29.14], [8.95, 0.43, 28.72], [6.66, 7.23, 28.24], [8.73, 2.3, 28.17], [1.87, 2.06, 27.65], [5.23, 7.59, 27.12], [4.57, 1.23, 26.71]], "relaxed_positions_A": [[7.33, 5.47, 7.76], [5.01, 7.26, 7.66], [6.1, 6.18, 6.73], [1.76, 1.06, 8.06], [3.52, 6.62, 8.32], [4.21, 1.07, 8.57], [8.73, 6.38, 8.42], [7.61, 4.02, 8.78], [4.65, 3.27, 9.08], [6.4, 1.18, 9.15], [6.32, 2.95, 9.65], [9.12, 5.04, 9.71], [11.44, 7.6, 9.6], [1.41, 1.77, 9.75], [10.17, 3.58, 9.95], [3.01, 1.19, 10.45], [8.84, 0.71, 10.6], [3.53, 4.3, 10.67], [10.7, 6.25, 10.65], [8.19, 5.68, 11.21], [6.59, 3.27, 11.45], [5.1, 5.8, 11.61], [6.69, 4.99, 12.05], [9.57, 6.57, 12.1], [4.61, 7.48, 12.08], [3.53, 1.27, 12.17], [5.1, 0.45, 12.57], [3.7, 3.01, 12.72], [2.01, 0.55, 13.0], [6.73, 1.92, 13.27], [11.94, 7.7, 13.27], [10.11, 5.5, 13.53], [7.18, 5.1, 13.81], [8.79, 2.7, 14.01], [8.82, 4.47, 14.42], [11.51, 6.37, 14.45], [1.27, 1.45, 14.46], [3.96, 3.34, 14.49], [3.99, 5.12, 14.91], [5.6, 2.72, 15.1], [2.67, 2.31, 15.39], [6.05, 5.89, 15.65], [0.84, 0.11, 15.65], [10.77, 7.27, 15.92], [9.07, 4.85, 16.2], [7.67, 7.37, 16.39], [9.26, 6.58, 16.81], [8.2, 0.34, 16.84], [3.13, 1.24, 16.85], [6.05, 2.78, 16.88], [7.64, 2.0, 17.3], [6.24, 4.52, 17.49], [4.54, 2.1, 17.77], [9.27, 3.47, 18.04], [1.75, 1.47, 18.04], [3.91, 7.05, 18.3], [9.72, 6.64, 18.59], [2.58, 4.25, 18.78], [11.35, 6.02, 19.2], [1.32, 0.14, 19.22], [3.8, 3.0, 19.24], [6.49, 4.89, 19.27], [6.52, 6.66, 19.68], [8.13, 4.27, 19.88], [5.2, 3.86, 20.16], [8.58, 7.44, 20.42], [3.37, 1.66, 20.42], [0.54, 1.04, 20.64], [11.6, 6.36, 20.99], [6.23, 1.15, 21.06], [7.78, 0.33, 21.53], [1.93, 1.89, 21.52], [5.73, 2.79, 21.57], [8.57, 4.34, 21.65], [10.16, 3.54, 22.03], [8.87, 6.04, 22.26], [7.08, 3.67, 22.54], [2.86, 5.03, 23.02], [4.55, 3.2, 22.94], [2.44, 0.87, 22.97], [8.24, 0.53, 23.29], [4.94, 5.87, 23.56], [5.11, 7.64, 23.82], [3.73, 1.86, 23.99], [5.98, 4.43, 23.89], [8.83, 6.49, 24.03], [4.93, 0.54, 24.08], [10.55, 6.26, 24.8], [7.44, 5.49, 24.8], [6.89, 0.82, 25.09], [6.08, 3.25, 25.4], [2.79, 3.16, 24.87], [1.44, 0.6, 25.5], [8.3, 2.31, 26.32], [1.45, 2.61, 25.91], [7.66, 4.24, 26.14], [5.11, 5.53, 45.11], [6.7, 5.86, 44.39], [4.24, 2.8, 44.27], [8.41, 3.53, 43.87], [6.98, 2.39, 43.6], [6.42, 4.78, 42.8], [5.38, 3.23, 42.7], [9.09, 3.95, 42.12], [6.5, 6.13, 41.53], [4.11, 3.87, 41.34], [6.54, 2.8, 40.86], [8.36, 3.11, 40.51], [5.82, 5.33, 39.98], [5.25, 3.42, 39.59], [8.38, 4.51, 39.21], [3.71, 4.48, 38.78], [6.84, 5.56, 38.4], [6.25, 3.66, 37.95], [8.22, 3.32, 37.51], [10.07, 3.62, 37.13], [7.98, 5.17, 36.69], [5.58, 2.88, 36.32], [7.56, 2.54, 35.87], [6.7, 5.81, 35.42], [5.6, 4.3, 35.05], [9.66, 4.28, 34.61], [8.55, 2.77, 34.23], [3.46, 3.45, 33.79], [5.43, 3.11, 33.34], [7.28, 3.41, 32.97], [5.19, 4.97, 32.53], [7.04, 5.28, 32.15], [4.76, 2.33, 31.71], [8.41, 3.04, 31.29], [2.81, 4.08, 30.86], [6.86, 4.06, 30.49], [5.8, 2.52, 30.1], [9.36, 3.26, 29.65], [6.97, 5.46, 29.19], [4.5, 3.19, 28.76], [6.86, 2.08, 28.47], [4.35, 5.02, 28.19], [6.41, 4.54, 27.6], [5.55, 2.66, 27.15], [9.5, 4.4, 26.44], [5.37, 0.35, 45.11], [6.96, 0.67, 44.39], [8.48, 5.39, 44.27], [3.92, 6.12, 43.87], [11.21, 4.98, 43.6], [10.66, 7.37, 42.8], [9.61, 5.83, 42.7], [4.6, 6.54, 42.12], [6.75, 0.94, 41.53], [8.35, 6.47, 41.34], [10.77, 5.39, 40.86], [3.86, 5.7, 40.51], [6.08, 0.15, 39.98], [9.49, 6.02, 39.59], [3.89, 7.1, 39.21], [7.95, 7.07, 38.78], [7.1, 0.38, 38.4], [10.49, 6.25, 37.95], [3.72, 5.91, 37.51], [5.57, 6.21, 37.13], [12.22, 7.76, 36.69], [9.82, 5.47, 36.32], [3.06, 5.13, 35.87], [6.96, 0.63, 35.42], [9.83, 6.9, 35.05], [5.16, 6.87, 34.61], [4.05, 5.36, 34.23], [7.7, 6.05, 33.79], [9.67, 5.71, 33.34], [11.52, 6.01, 32.97], [9.43, 7.56, 32.53], [7.29, 0.09, 32.15], [9.02, 4.94, 31.69], [3.88, 5.59, 31.29], [7.04, 6.71, 30.9], [11.11, 6.64, 30.45], [9.99, 5.16, 29.96], [4.98, 5.82, 29.72], [7.07, 0.21, 29.14], [8.71, 5.87, 28.81], [2.5, 4.76, 28.37], [8.53, 7.66, 27.99], [10.43, 7.34, 27.47], [10.79, 5.73, 26.61], [4.11, 6.1, 26.74], [9.61, 2.94, 45.11], [2.47, 3.27, 44.39], [8.73, 0.21, 44.27], [4.17, 0.94, 43.87], [6.72, 7.57, 43.6], [2.18, 2.19, 42.8], [1.14, 0.64, 42.7], [4.86, 1.35, 42.12], [2.26, 3.54, 41.53], [8.61, 1.28, 41.34], [2.3, 0.2, 40.86], [4.12, 0.52, 40.51], [1.58, 2.74, 39.98], [1.01, 0.83, 39.59], [4.14, 1.91, 39.21], [8.21, 1.89, 38.78], [2.6, 2.97, 38.4], [2.01, 1.06, 37.95], [3.98, 0.72, 37.51], [5.83, 1.02, 37.13], [3.74, 2.58, 36.69], [1.34, 0.28, 36.32], [7.3, 7.72, 35.87], [2.46, 3.22, 35.42], [1.36, 1.71, 35.05], [5.42, 1.69, 34.61], [4.31, 0.18, 34.23], [7.96, 0.86, 33.79], [1.19, 0.52, 33.34], [3.04, 0.82, 32.97], [9.69, 2.38, 32.53], [2.79, 2.68, 32.14], [4.51, 7.52, 31.71], [4.17, 0.41, 31.27], [7.34, 1.5, 30.9], [2.61, 1.47, 30.41], [5.52, 7.72, 30.09], [5.15, 0.65, 29.67], [2.63, 2.9, 29.12], [8.94, 0.43, 28.73], [6.64, 7.23, 28.26], [8.72, 2.31, 28.17], [1.85, 2.06, 27.66], [5.22, 7.59, 27.11], [4.53, 1.23, 26.74]], "largest_force_eV_per_A": 0.07}, "notes_on_the_results": {"warnings": ["CaGa₄O₇'s bare levels, and so the dipole, are those of its partly filled plane, and may be far from a real surface's. So may the line-up, where the crystals hardly bond.", "The crystals have begun to react or mix, and the values include that. These atoms have lost at least half of their shortest bonds to their own crystal, and are bonded to the other: 1 O of Ga₂O₃ (from Ga to Ga).", "Alone, the slab of CaGa₄O₇ has rearranged, moving an atom of O by 1.4 Å. Its bare levels are that slab's, and the work is measured against it."]}, "run_times": ["structure search with the learned potential PET-MAD and D3 (231 atoms): 749 s on 16 vCPUs (Intel Xeon).", "r²SCAN+rVV10 potentials and edges of a bulk crystal in our DFT code, 2 runs (10 to 24 atoms): 5 to 10 s each on 16 vCPUs (AMD EPYC).", "HSE06 band edges of a bulk crystal in our DFT code (24 atoms): 11 s on 60 vCPUs (AMD EPYC).", "HSE06 band edges of a bulk crystal in our DFT code (10 atoms): 7 s on 16 vCPUs (AMD EPYC).", "r²SCAN+rVV10 relaxation of a slab in our DFT code, 3 runs (96 to 231 atoms): 110 to 1,098 s each on 16 vCPUs (Intel Xeon).", "r²SCAN+rVV10 single point of a slab in our DFT code (231 atoms): 460 s on 60 vCPUs (Intel Xeon).", "r²SCAN+rVV10 single point of a slab in our DFT code, 2 runs (96 to 135 atoms): 212 to 225 s each on 16 vCPUs (Intel Xeon)."]}